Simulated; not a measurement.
{"material": "Cmce Ta₃I₇(001) on R-3m BaTiF₆(10-10)", "family": "junctions of semiconductors and insulators", "design": {"substrate": "BaTiF6", "film": "Ta3I7", "fit": 1}, "method": "One abrupt interface between two stoichiometric slabs in vacuum, at 0 K, with the film strained to the substrate. Indices are on the axes of each space group's standard setting. Each crystal was relaxed beforehand in r²SCAN+rVV10 in VASP. The learned potential PET-MAD ranked its faces and endings, and with D3 chose the arrangement, and but for magnetic metals and some other magnets set the film's thinning and inner displacements and each slab's far face, which DFT holds as they are. r²SCAN+rVV10 in our DFT code (PAW, 480 eV, dipole correction) relaxed up to 6 Å on each side of the interface, and the same atoms of each slab alone, for up to three pairs of endings. The values are those of the pair with the highest work of separation less the cost of its two cuts, which is the potential's less what the bare slabs gain in DFT. Band edges are those of the unstrained bulk crystals in HSE06, plus any spin–orbit shift from r²SCAN in VASP, lined up by the atoms' potentials in each slab's middle, and followed to the interface along any field there.", "check_against_measurements": {"summary": "The valence offsets were compared with published measurements on 103 pairs, whatever face was measured, and the conduction offsets on 40, many of them derived from measured gaps. They were 0.91 and 0.93 eV off (root mean square). Half of the valence offsets were within 0.38 eV, but 19 missed by over 1 eV, and the worst by 3.9 eV. Sorted afterwards, those with a face that is said to be made neutral by a partly filled plane, or with a warning of a field, did no better than predicting no change, and those with a gap of over 6 eV were about 1.2 eV off. The work and the dipole are unchecked. About a fifth of the library was added after this comparison: most of its magnets, ordered alloys and semimetals, every crystal of over 24 atoms, and those with Pr, Nd or a noble gas.", "properties": {"valence offset": {"bar": "missed, with a mean error in a change of 0.92 eV, against a bar of 0.35 and 1.76 for predicting no change", "least_change_taken_as_resolved": "0.95 eV"}, "conduction offset": {"bar": "missed, with a mean error in a change of 0.70 eV, against a bar of 0.35 and 1.42 for predicting no change", "least_change_taken_as_resolved": "0.95 eV"}}}, "warnings": ["Only those faces of Ta₃I₇ that have small cells were tried, so it may have one of lower energy.", "Nothing tests how far the two crystals would react in time, or whether this interface could be grown. Other faces, endings or oxygen contents can give very different values."], "caution": "Some of these results are doubtful; see the notes after them.", "substrate": {"formula": "BaTiF6", "space_group": "R-3m", "lattice_lengths_A": [7.346, 7.346, 7.177], "face": "(10-10)", "cells_in_the_ending": 1, "outer_planes_before_relaxing": "F, F₂ at 0.7 Å, BaTi at 1.5 Å, F₃ at 2.2 Å (the cut goes through a plane of F₃, and leaves it partly filled, with F)", "on_the_relaxed_bare_face": "each element's outermost atom lies at a depth of 0.0 Å for F, 1.3 Å for Ti and 1.6 Å for Ba", "hse06_gap_eV": 6.64, "r2scan_rvv10_gap_without_spin_orbit_coupling_eV": 4.98, "spin_orbit_coupling_included": true, "bare_ionisation_energy_eV": 10.59, "bare_electron_affinity_eV": 3.95}, "film": {"formula": "Ta3I7", "space_group": "Cmce", "lattice_lengths_A": [15.132, 14.595, 12.597], "face": "(001)", "cells_in_the_ending": 1, "outer_planes_before_relaxing": "I₂, I₂ at 0.3 Å, Ta₂ at 2.0 Å, Ta at 2.4 Å (the cut goes through a plane of I₅, and leaves it partly filled, with I₂)", "on_the_relaxed_bare_face": "each element's outermost atom lies at a depth of 0.0 Å for I and 2.0 Å for Ta", "note": "The lattice lengths are the unstrained crystal's, and the bare levels the strained film's.", "hse06_gap_eV": 1.24, "r2scan_rvv10_gap_without_spin_orbit_coupling_eV": 0.93, "spin_orbit_coupling_included": true, "bare_ionisation_energy_eV": 5.57, "bare_electron_affinity_eV": 4.32}, "fit": "1 cell of Ta₃I₇(001) on 2 of BaTiF₆(10-10), with [1-10] along [1-213], in 105.4 Å² and 224 atoms; the film is strained by −1.7% and −2.9% in the plane and +1.6% along its normal", "values": {"valence_offset_eV": 4.86, "conduction_offset_eV": -0.53, "work_of_separation_J_per_m2": 0.15, "shortest_distance_across_A": 3.03, "interface_dipole_eV": -0.16, "alignment": "straddling (type I), with the lower conduction edge in Ta₃I₇ and the higher valence edge in Ta₃I₇"}, "standard_errors": {}, "definitions": {"valence_offset_eV": "The film's valence edge less the substrate's.", "conduction_offset_eV": "The film's conduction edge less the substrate's.", "work_of_separation_J_per_m2": "The energy to part the interface into two relaxed slabs, with the film still strained.", "shortest_distance_across_A": "The shortest distance between an atom of the substrate and one of the film.", "interface_dipole_eV": "How far joining raises the film's levels against the substrate's, from where a common vacuum level puts them."}, "search": ["the learned potential PET-MAD, with D3's dispersion, relaxed 32 placings, and has a work of separation of 0.15 J/m² for this one", "BaTiF₆ ends, before relaxing and in one cell of its face, in F, F₂ at 0.7 Å, BaTi at 1.5 Å, F₃ at 2.2 Å (the cut goes through a plane of F₃, and leaves it partly filled, with F)", "Ta₃I₇ ends, before relaxing and in one cell of its face, in I₂, I₂ at 0.3 Å, Ta₂ at 2.0 Å, Ta at 2.4 Å (the cut goes through a plane of I₅, and leaves it partly filled, with I₂)"], "other_endings": [], "bonding": "shortest distance across 3.03 Å (I–F, the film's atom first); contacts within 1.17 times their covalent radii and 0.7 Å of both atoms' shortest: I–Ba 0.9 per nm² at 3.61 Å", "structure": {"cell_A": [[7.177, 7.346, 0.0], [-7.177, 7.346, 0.0], [0.0, 0.0, 61.44]], "symbols": "F F F Ba Ti F F F F F F Ba Ti F F F F F F Ba Ti F F F F F F Ba Ti F F F F F F Ba Ti F F F F F F Ba Ti F F F F F F Ba Ti F F F F F F Ba Ti F F F F F F Ba Ti F F F F F F Ba Ti F F F F F F Ba Ti F F F F F F Ba Ti F F F F F F Ba Ti F F F F F F Ba Ti F F F F F F Ba Ti F F F F F F Ba Ti F F F F F F Ba Ti F F F F F F Ba Ti F F F I I I I Ta Ta Ta I I I I I I Ta Ta Ta I I I I I I I I Ta Ta Ta I I I I I I Ta Ta Ta I I I I I I I I Ta Ta Ta I I I I I I Ta Ta Ta I I I I I I I I Ta Ta Ta I I I I I I Ta Ta Ta I I I I", "substrate_atoms": 144, "positions_from_the_learned_potential_A": [[4.72, 7.35, 6.87], [-0.01, 8.6, 7.53], [0.01, 13.46, 7.53], [2.39, 7.35, 8.48], [6.0, 7.35, 8.2], [-0.04, 3.68, 9.04], [4.88, 6.01, 9.02], [-2.3, 8.68, 9.02], [2.31, 4.94, 9.57], [2.31, 2.41, 9.57], [7.06, 7.35, 9.8], [-2.38, 11.02, 10.45], [1.18, 3.68, 10.39], [2.44, 7.35, 11.12], [0.13, 2.38, 11.23], [0.13, 4.97, 11.23], [-2.48, 8.63, 11.84], [4.7, 6.06, 11.84], [2.38, 3.68, 11.85], [-0.02, 7.35, 12.54], [3.59, 7.35, 12.62], [-2.33, 11.02, 13.23], [2.46, 6.05, 13.35], [-4.72, 8.64, 13.35], [-0.07, 12.31, 13.97], [-0.07, 9.73, 13.97], [4.72, 7.35, 14.09], [2.39, 3.67, 14.72], [-1.2, 11.02, 14.72], [0.07, 7.35, 15.35], [-2.33, 9.73, 15.47], [4.85, 4.97, 15.47], [-4.85, 8.64, 16.09], [2.33, 6.05, 16.09], [-0.07, 11.02, 16.21], [4.78, 7.35, 16.84], [1.2, 7.35, 16.84], [2.46, 3.67, 17.47], [0.07, 6.05, 17.59], [0.07, 1.29, 17.59], [4.72, 4.97, 18.21], [-2.46, 9.73, 18.21], [2.33, 7.35, 18.33], [-0.0, 3.67, 18.96], [-3.59, 11.02, 18.96], [4.85, 7.35, 19.59], [-4.72, 9.73, 19.71], [2.46, 4.97, 19.71], [-0.07, 8.64, 20.33], [-0.07, 13.4, 20.33], [-2.46, 11.02, 20.45], [2.4, 7.35, 21.1], [5.98, 7.35, 21.06], [0.0, 3.66, 21.87], [4.86, 6.06, 21.82], [-2.31, 8.63, 21.82], [2.25, 4.97, 22.47], [2.25, 2.36, 22.46], [7.12, 7.34, 22.57], [-2.4, 11.03, 23.17], [1.23, 3.66, 23.31], [2.49, 7.37, 23.89], [0.1, 2.4, 24.16], [0.1, 4.93, 24.16], [-2.47, 8.7, 24.58], [4.65, 5.98, 24.6], [2.47, 3.67, 24.64], [-7.17, 7.34, 25.25], [-3.59, 7.4, 25.43], [2.33, 6.05, 26.12], [-4.75, 8.65, 26.11], [-2.27, 7.51, 26.78], [-2.46, 7.35, 6.87], [-0.01, 1.25, 7.53], [0.01, 6.11, 7.53], [-4.79, 7.35, 8.48], [-1.17, 7.35, 8.2], [-0.04, 11.03, 9.04], [-2.29, 6.01, 9.02], [4.88, 8.68, 9.02], [2.31, 12.29, 9.57], [2.31, 9.75, 9.57], [-0.12, 7.35, 9.8], [-2.38, 3.68, 10.45], [1.18, 11.02, 10.39], [-4.73, 7.35, 11.12], [0.13, 9.72, 11.23], [0.13, 12.32, 11.23], [4.7, 8.63, 11.84], [-2.48, 6.06, 11.84], [2.38, 11.02, 11.85], [7.16, 7.35, 12.54], [-3.59, 7.35, 12.62], [-2.33, 3.67, 13.23], [-4.72, 6.05, 13.35], [2.46, 8.64, 13.35], [-0.07, 4.97, 13.97], [-0.07, 2.38, 13.97], [-2.46, 7.35, 14.09], [2.39, 11.02, 14.72], [-1.2, 3.67, 14.72], [-7.11, 7.35, 15.35], [4.85, 9.73, 15.47], [-2.33, 4.97, 15.47], [2.33, 8.64, 16.09], [-4.85, 6.05, 16.09], [-0.07, 3.67, 16.21], [-2.39, 7.35, 16.84], [-5.98, 7.35, 16.84], [2.46, 11.02, 17.47], [0.07, 13.4, 17.59], [0.07, 8.64, 17.59], [-2.46, 4.97, 18.21], [4.72, 9.73, 18.21], [-4.85, 7.35, 18.33], [-0.0, 11.02, 18.96], [3.59, 11.02, 18.96], [-2.33, 7.35, 19.59], [2.46, 9.73, 19.71], [-4.72, 4.97, 19.71], [-0.07, 1.29, 20.33], [-0.07, 6.05, 20.33], [-2.46, 3.67, 20.45], [-4.78, 7.34, 21.1], [-1.2, 7.35, 21.06], [0.02, 11.03, 21.87], [-2.3, 6.06, 21.85], [4.87, 8.63, 21.86], [2.28, 12.32, 22.47], [2.27, 9.73, 22.45], [-0.05, 7.35, 22.56], [-2.4, 3.67, 23.2], [1.24, 11.03, 23.31], [-4.67, 7.32, 23.9], [0.12, 9.76, 24.15], [0.13, 12.29, 24.16], [4.69, 8.65, 24.76], [-2.44, 6.04, 24.7], [2.48, 11.01, 24.65], [0.0, 7.35, 25.18], [3.54, 7.28, 25.45], [-4.65, 6.14, 26.23], [2.42, 8.53, 26.24], [4.8, 7.16, 26.82], [0.73, 11.12, 54.57], [0.66, 7.38, 54.39], [4.56, 5.61, 54.21], [-2.71, 9.14, 54.22], [-0.43, 9.42, 52.57], [-0.5, 12.45, 52.46], [-2.78, 10.99, 52.12], [2.12, 9.17, 51.4], [-5.09, 5.54, 51.48], [-1.24, 7.1, 51.2], [5.99, 7.54, 51.24], [2.6, 5.49, 50.98], [-4.59, 9.16, 50.98], [0.3, 10.98, 50.28], [-2.03, 12.53, 49.84], [-2.02, 9.43, 49.87], [-3.21, 3.63, 48.14], [0.17, 9.15, 48.16], [0.2, 12.82, 48.15], [3.9, 7.31, 47.98], [-3.28, 7.31, 48.0], [0.18, 1.8, 47.82], [0.2, 5.48, 47.82], [-3.2, 10.97, 47.84], [-2.01, 5.18, 46.13], [-2.03, 2.09, 46.12], [0.29, 3.63, 45.71], [-4.55, 5.48, 44.97], [2.61, 9.16, 44.95], [-1.2, 7.52, 44.81], [5.95, 7.11, 44.78], [-5.05, 9.15, 44.62], [2.14, 5.48, 44.63], [-2.72, 3.66, 43.87], [-0.42, 2.11, 43.45], [-0.39, 5.2, 43.47], [0.79, 11.01, 41.74], [-2.6, 5.49, 41.76], [4.55, 9.17, 41.75], [0.85, 7.33, 41.6], [-6.32, 7.33, 41.58], [4.58, 5.49, 41.42], [-2.62, 9.17, 41.43], [0.78, 3.66, 41.44], [-0.41, 9.46, 39.74], [-0.39, 12.55, 39.71], [-2.71, 11.01, 39.32], [2.12, 9.15, 38.57], [-5.04, 5.48, 38.55], [-1.22, 7.11, 38.41], [5.98, 7.53, 38.38], [2.63, 5.48, 38.22], [-4.56, 9.16, 38.24], [0.29, 10.98, 37.47], [-2.01, 12.53, 37.05], [-2.03, 9.44, 37.07], [-3.21, 3.63, 35.34], [0.17, 9.15, 35.36], [0.2, 12.82, 35.36], [3.9, 7.31, 35.19], [-3.28, 7.31, 35.2], [0.18, 1.8, 35.02], [0.2, 5.48, 35.02], [-3.2, 10.97, 35.04], [-2.03, 5.19, 33.34], [-2.03, 2.08, 33.33], [0.29, 3.64, 32.89], [-4.58, 5.49, 32.21], [2.57, 9.15, 32.23], [-1.2, 7.53, 31.92], [5.92, 7.09, 32.01], [-5.08, 9.17, 31.77], [2.07, 5.53, 31.67], [-2.8, 3.64, 31.09], [-0.46, 2.05, 30.61], [-0.51, 5.09, 30.69], [-2.65, 5.55, 29.0], [4.44, 9.13, 29.02], [-6.56, 7.31, 28.86], [0.72, 3.73, 28.59]], "relaxed_positions_A": [[4.72, 7.35, 6.87], [-0.01, 8.6, 7.53], [0.01, 13.46, 7.53], [2.39, 7.35, 8.48], [6.0, 7.35, 8.2], [-0.04, 3.68, 9.04], [4.88, 6.01, 9.02], [-2.3, 8.68, 9.02], [2.31, 4.94, 9.57], [2.31, 2.41, 9.57], [7.06, 7.35, 9.8], [-2.38, 11.02, 10.45], [1.18, 3.68, 10.39], [2.44, 7.35, 11.12], [0.13, 2.38, 11.23], [0.13, 4.97, 11.23], [-2.48, 8.63, 11.84], [4.7, 6.06, 11.84], [2.38, 3.68, 11.85], [-0.02, 7.35, 12.54], [3.59, 7.35, 12.62], [-2.33, 11.02, 13.23], [2.46, 6.05, 13.35], [-4.72, 8.64, 13.35], [-0.07, 12.31, 13.97], [-0.07, 9.73, 13.97], [4.72, 7.35, 14.09], [2.39, 3.67, 14.72], [-1.2, 11.02, 14.72], [0.07, 7.35, 15.35], [-2.33, 9.73, 15.47], [4.85, 4.97, 15.47], [-4.85, 8.64, 16.09], [2.33, 6.05, 16.09], [-0.07, 11.02, 16.21], [4.78, 7.35, 16.84], [1.2, 7.35, 16.84], [2.46, 3.67, 17.47], [0.07, 6.05, 17.59], [0.07, 1.29, 17.59], [4.72, 4.97, 18.21], [-2.46, 9.73, 18.21], [2.33, 7.35, 18.33], [0.0, 3.67, 18.96], [-3.59, 11.02, 18.96], [4.85, 7.35, 19.59], [-4.72, 9.73, 19.71], [2.46, 4.97, 19.71], [-0.07, 8.64, 20.33], [-0.07, 13.4, 20.33], [-2.46, 11.02, 20.45], [2.4, 7.35, 21.1], [5.98, 7.35, 21.07], [0.01, 3.66, 21.84], [4.85, 6.05, 21.8], [-2.32, 8.64, 21.8], [2.25, 4.97, 22.44], [2.26, 2.36, 22.45], [7.11, 7.34, 22.57], [-2.39, 11.02, 23.16], [1.23, 3.66, 23.29], [2.48, 7.36, 23.83], [0.1, 2.39, 24.13], [0.09, 4.94, 24.11], [-2.46, 8.69, 24.52], [4.64, 5.98, 24.54], [2.47, 3.68, 24.62], [-7.16, 7.35, 25.28], [-3.58, 7.4, 25.39], [2.32, 6.06, 26.05], [-4.74, 8.66, 26.02], [-2.28, 7.52, 26.72], [-2.46, 7.35, 6.87], [-0.01, 1.25, 7.53], [0.01, 6.11, 7.53], [-4.79, 7.35, 8.48], [-1.17, 7.35, 8.2], [-0.04, 11.03, 9.04], [-2.29, 6.01, 9.02], [4.88, 8.68, 9.02], [2.31, 12.29, 9.57], [2.31, 9.75, 9.57], [-0.12, 7.35, 9.8], [-2.38, 3.68, 10.45], [1.18, 11.02, 10.39], [-4.73, 7.35, 11.12], [0.13, 9.72, 11.23], [0.13, 12.32, 11.23], [4.7, 8.63, 11.84], [-2.48, 6.06, 11.84], [2.38, 11.02, 11.85], [7.16, 7.35, 12.54], [-3.59, 7.35, 12.62], [-2.33, 3.67, 13.23], [-4.72, 6.05, 13.35], [2.46, 8.64, 13.35], [-0.07, 4.97, 13.97], [-0.07, 2.38, 13.97], [-2.46, 7.35, 14.09], [2.39, 11.02, 14.72], [-1.2, 3.67, 14.72], [-7.11, 7.35, 15.35], [4.85, 9.73, 15.47], [-2.33, 4.97, 15.47], [2.33, 8.64, 16.09], [-4.85, 6.05, 16.09], [-0.07, 3.67, 16.21], [-2.39, 7.35, 16.84], [-5.98, 7.35, 16.84], [2.46, 11.02, 17.47], [0.07, 13.4, 17.59], [0.07, 8.64, 17.59], [-2.46, 4.97, 18.21], [4.72, 9.73, 18.21], [-4.85, 7.35, 18.33], [0.0, 11.02, 18.96], [3.59, 11.02, 18.96], [-2.33, 7.35, 19.59], [2.46, 9.73, 19.71], [-4.72, 4.97, 19.71], [-0.07, 1.29, 20.33], [-0.07, 6.05, 20.33], [-2.46, 3.67, 20.45], [-4.78, 7.34, 21.11], [-1.2, 7.35, 21.06], [0.03, 11.03, 21.84], [-2.31, 6.06, 21.84], [4.86, 8.63, 21.84], [2.29, 12.32, 22.44], [2.28, 9.73, 22.45], [-0.06, 7.36, 22.56], [-2.39, 3.67, 23.21], [1.24, 11.03, 23.29], [-4.66, 7.31, 23.84], [0.11, 9.76, 24.12], [0.12, 12.31, 24.12], [4.69, 8.65, 24.69], [-2.43, 6.04, 24.65], [2.47, 11.02, 24.64], [0.01, 7.35, 25.17], [3.54, 7.28, 25.4], [-4.66, 6.13, 26.15], [2.42, 8.54, 26.15], [4.78, 7.14, 26.75], [0.74, 11.1, 54.57], [0.67, 7.37, 54.4], [4.57, 5.59, 54.21], [-2.7, 9.12, 54.23], [-0.42, 9.41, 52.58], [-0.49, 12.44, 52.47], [-2.77, 10.98, 52.12], [2.12, 9.16, 51.41], [-5.08, 5.52, 51.48], [-1.23, 7.09, 51.2], [6.0, 7.53, 51.25], [2.61, 5.47, 50.99], [-4.58, 9.15, 50.98], [0.31, 10.97, 50.29], [-2.02, 12.52, 49.85], [-2.01, 9.42, 49.88], [-3.2, 3.61, 48.15], [0.18, 9.14, 48.17], [0.21, 12.8, 48.16], [3.91, 7.29, 47.99], [-3.27, 7.29, 48.01], [0.19, 1.79, 47.83], [0.21, 5.46, 47.83], [-3.19, 10.96, 47.85], [-2.0, 5.16, 46.14], [-2.02, 2.08, 46.12], [0.3, 3.62, 45.72], [-4.54, 5.47, 44.98], [2.62, 9.15, 44.96], [-1.19, 7.51, 44.82], [5.96, 7.1, 44.78], [-5.04, 9.13, 44.62], [2.15, 5.46, 44.64], [-2.71, 3.65, 43.88], [-0.41, 2.1, 43.46], [-0.38, 5.18, 43.48], [0.8, 10.99, 41.75], [-2.59, 5.47, 41.77], [4.56, 9.15, 41.76], [0.86, 7.31, 41.61], [-6.31, 7.32, 41.59], [4.59, 5.48, 41.43], [-2.61, 9.15, 41.44], [0.79, 3.64, 41.45], [-0.4, 9.44, 39.74], [-0.38, 12.53, 39.72], [-2.7, 10.99, 39.32], [2.13, 9.14, 38.58], [-5.03, 5.46, 38.56], [-1.21, 7.1, 38.42], [5.99, 7.51, 38.38], [2.64, 5.47, 38.23], [-4.55, 9.14, 38.24], [0.3, 10.96, 37.48], [-2.0, 12.51, 37.06], [-2.02, 9.42, 37.08], [-3.2, 3.61, 35.35], [0.18, 9.14, 35.37], [0.21, 12.8, 35.36], [3.91, 7.29, 35.19], [-3.27, 7.29, 35.21], [0.19, 1.79, 35.03], [0.21, 5.46, 35.03], [-3.19, 10.96, 35.05], [-2.01, 5.15, 33.33], [-2.02, 2.09, 33.32], [0.33, 3.62, 32.93], [-4.59, 5.49, 32.24], [2.55, 9.14, 32.25], [-1.21, 7.52, 31.94], [5.9, 7.1, 31.99], [-5.08, 9.16, 31.74], [2.07, 5.5, 31.69], [-2.86, 3.63, 31.09], [-0.5, 2.1, 30.65], [-0.54, 5.08, 30.74], [-2.7, 5.55, 29.02], [4.42, 9.14, 29.0], [-6.56, 7.34, 28.84], [0.68, 3.76, 28.61]], "largest_force_eV_per_A": 0.048}, "notes_on_the_results": {"warnings": ["BaTiF₆'s bare levels, and so the dipole, are those of its partly filled plane, and may be far from a real surface's. So may the line-up, where the crystals hardly bond.", "Ta₃I₇'s bare levels, and so the dipole, are those of its partly filled plane, and may be far from a real surface's. So may the line-up, where the crystals hardly bond."]}, "run_times": ["structure search with the learned potential PET-MAD and D3 (224 atoms): 611 s on 16 vCPUs (AMD EPYC).", "r²SCAN+rVV10 potentials and edges of a bulk crystal in our DFT code, 2 runs (8 to 40 atoms): 5 to 30 s each on 16 vCPUs (AMD EPYC, Intel Xeon).", "HSE06 band edges of a bulk crystal in our DFT code (8 atoms): 7 s on 16 vCPUs (AMD EPYC).", "HSE06 band edges of a bulk crystal in our DFT code (40 atoms): 36 s on 60 vCPUs (AMD EPYC).", "r²SCAN+rVV10 relaxation of a slab in our DFT code, 3 runs (80 to 224 atoms): 229 to 1,401 s each on 16 vCPUs (Intel Xeon).", "r²SCAN+rVV10 single point of a slab in our DFT code, 3 runs (80 to 224 atoms): 70 to 305 s each on 16 vCPUs (Intel Xeon)."]}